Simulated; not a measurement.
{"property": "nucleation of a metal on a surface: a small cluster, flat against heaped", "metal": "Re", "atoms": 3, "substrate": "Al(111)", "series": ["Re clusters on Al(111), by the number of atoms", "Clusters of 3 atoms on Al(111), by the metal", "Clusters of 3 Re atoms, by the substrate"], "slab": "The slab was cut from the bulk crystal, and its lowest 32 atoms are held. Its cell has 64 atoms.", "method": "Plane-wave PAW DFT, with a dipole correction, a 3×3 k-mesh and 0.15 eV of Gaussian smearing, from which the energies are extrapolated to none. r²SCAN+rVV10 (cutoff 450 eV) chose the structures. RPBE (420 eV) and PBEsol (420 eV) relaxed those again wherever they give a value, with no wider search. Each of these has its own lattice constant. In the DFT code each final energy had a search for lower electronic states with collinear spins, which doesn't try every magnetic order. There is no spin–orbit, zero-point or thermal term, and no vibrations were calculated. The free atom is in each method's lowest state, which needn't be the real atom's.", "search": "The learned potentials PET-MAD-S v1.6.0 and PET-OMat-S v1.0.0 (with D3) relaxed 200 random, grown and altered starts, and any that split or came within 4.3 Å of its periodic image was dropped. r²SCAN+rVV10 at 450 eV on a 2×2 k-mesh shifted off Γ began to relax 11 of their low structures, and went on with 3, of which 2 had the full settings. A potential also chose some of the relaxations' steps, but every structure here ends on DFT's own forces (at most 0.06 eV/Å, or 0.08 in the other relaxed methods).", "definitions": "A cluster is heaped if an atom sits on top of others, or stands over 1.2 Å above one and clearly further from the slab, so an upright one counts. Any other is called flat, and can be tilted, puckered or even three-dimensional. Either may be a saddle. One under which a bond of the slab has parted counts apart, as reacted. Reactions, alloying and defects weren't searched for. But for their difference, the energies are of the lower of flat and heaped, and a positive binding is a gain.", "known_errors": "This method missed our own marks against measurements. In r²SCAN+rVV10, dimers' binding on metals had a median error of 47% (0.09 eV; always guessing the measured median gives 34%), too strong in 6 of 14, with the right sign in 10 of 11 changes over 0.1 eV. Lone atoms' binding, nearly all on metals, had a median error of 26% (0.53 eV; always guessing the measured median gives 15%), too strong in 21 of 26, with the right sign in 48 of 62 changes over 0.1 eV. Whether the flat cluster of six is the lower gave the observed wetting in 50 of 59 pairs, and wrongly said 'wets' in 9 and 'does not wet' in 0, while guessing that metals alone are wetted gets 50. No nitride, silica or passivated face was among these. A search of twice the effort from another seed, on 25 random pairs of this sort, ended over 0.1 eV lower for 8 of 129 structures and as much higher for 1 (by at most 1.2 eV, or 11% of that one's binding against free atoms). It found 6 forms that the first hadn't, and missed 3. With a denser mesh (and a metal one layer thicker) or a wider sheet, the binding per atom of 12 clusters of four against free atoms moved by at most 0.09 eV (2%). Heaped less flat moved by at most 0.11 eV (10% of its mean size), but for one case whose new search missed the lowest heap, by 2.0 eV.", "doubts": ["Some of these results are doubtful; see the notes after them."], "energies_eV": {"binding per atom, against lone adatoms": {"r²SCAN+rVV10": 1.27, "RPBE": 1.02, "PBEsol": 1.18}, "binding of the last atom, against a lone adatom": {"r²SCAN+rVV10": 1.92, "RPBE": 1.53, "PBEsol": 1.74}, "energy per atom over the bulk metal": {"r²SCAN+rVV10": 2.57, "RPBE": 2.17, "PBEsol": 2.52}, "binding per atom, against free atoms": {"r²SCAN+rVV10": 5.39, "RPBE": 4.87, "PBEsol": 6.27}}, "agreement_on_the_sign": {"binding per atom, against lone adatoms": "all 3 methods agree"}, "forms_not_found": {"heaped": "Of the heaped structures that r²SCAN+rVV10 followed, 1 became flat."}, "reacted_over_the_lowest_intact_in_r²SCAN+rVV10_eV": -3.05, "structures_in_r²SCAN+rVV10": {"surface_cell_ang": [[11.28, 0.0], [5.64, 9.77]], "flat": {"shape": "planar", "raised_atoms": 0, "distances_between_neighbours_ang": [2.44, 2.44, 2.44], "each_atom's_nearest_in_the_slab_ang": ["Al 2.48, Al 2.54, Al 2.66, Al 2.71", "Al 2.48, Al 2.54, Al 2.66, Al 2.70", "Al 2.48, Al 2.54, Al 2.66, Al 2.71"], "heights_over_the_clean_slab's_highest_atom_but_H_ang": [1.79, 1.79, 1.79], "largest_move_of_a_slab_atom_but_H_ang": 0.54, "atoms'_Hirshfeld_moments_muB": [0.6, 0.5, 0.5], "moment_of_the_cell_muB": 1.8, "work_function_eV": 4.44, "binding_within_the_cluster_lifted_off_and_frozen_eV": 5.97, "binding_of_that_frozen_cluster_to_the_slab_eV": 10.19, "distance_to_its_periodic_image_ang": 9.2, "atoms_from_its_middle_ang": ["Re 0.75 -1.19 0.00", "Re 0.66 1.24 0.00", "Re -1.41 -0.05 0.00"], "nearest_slab_atoms_ang": ["Al 1.49 -2.58 -1.91", "Al 1.48 2.59 -1.91", "Al -2.99 -0.01 -1.91", "Al 0.00 0.00 -2.12", "Al 2.73 0.04 -1.27", "Al -1.33 -2.39 -1.26", "Al -1.40 2.34 -1.27"]}, "reacted": {"shape": "planar", "distances_between_neighbours_ang": [2.39, 2.44], "each_atom's_nearest_in_the_slab_ang": ["Al 2.57, Al 2.58, Al 2.75, Al 2.80", "Al 2.43, Al 2.53, Al 2.56, Al 2.65, Al 2.72", "Al 2.62, Al 2.64, Al 2.65, Al 2.66, Al 2.67, Al 2.69"], "heights_over_the_clean_slab's_highest_atom_but_H_ang": [1.76, 1.73, -0.25], "slab_bonds_parted": {"Al–Al": 9}, "largest_move_of_a_slab_atom_but_H_ang": 2.8, "atoms'_Hirshfeld_moments_muB": [1.3, 0.7, 0.0], "moment_of_the_cell_muB": 2.2, "work_function_eV": 4.31, "distance_to_its_periodic_image_ang": 8.1, "atoms_from_its_middle_ang": ["Re 0.49 -0.01 0.68", "Re -1.55 -1.25 0.65", "Re 1.06 1.26 -1.33"], "nearest_slab_atoms_ang": ["Al -0.28 -1.29 -1.42", "Al -3.40 -1.24 -1.07", "Al 0.62 -2.55 1.01", "Al 2.39 0.32 -3.38", "Al 1.00 2.84 -3.44", "Al -0.37 3.48 -1.11", "Al -1.68 0.99 -0.77", "Al 3.70 1.18 -1.07", "Al -0.42 0.45 -3.40", "Al 2.37 3.59 -1.06", "Al -1.79 -3.59 -0.72", "Al 2.37 -1.26 -0.89"]}}, "lone_adatom": {"binding_against_the_free_atom_eV": {"r²SCAN+rVV10": 4.12, "RPBE": 3.85, "PBEsol": 5.09}, "in_r²SCAN+rVV10": {"each_atom's_nearest_in_the_slab_ang": ["Al 2.37, Al 2.37, Al 2.53, Al 2.62"], "heights_over_the_clean_slab's_highest_atom_but_H_ang": [1.55], "largest_move_of_a_slab_atom_but_H_ang": 0.43, "atoms'_Hirshfeld_moments_muB": [1.2], "moment_of_the_cell_muB": 1.2, "work_function_eV": 4.05}}, "free_atom's_unpaired_electrons": {"r²SCAN+rVV10": 5.0, "RPBE": 5.0, "PBEsol": 5.0}, "bulk_metal_cohesive_energy_eV": {"r²SCAN+rVV10": 7.96, "RPBE": 7.04, "PBEsol": 8.79}, "clean_slab_in_r²SCAN+rVV10": {"work_function_eV": 4.14}, "other_runs": "Those of the lone adatom, the clean slab and the other references are in this pair's record of two atoms, and each smaller cluster's in its own.", "notes_on_the_results": {"doubts": ["With 2 and 3 Re a reacted structure lies lower in r²SCAN+rVV10, so the intact ones that the energies use are only metastable."]}, "run_times": ["search for a cluster's structures on the learned potential PET-MAD-S v1.6.0 (67 atoms): 444 s on 8 vCPUs (Intel Xeon).", "search for a cluster's structures on the learned potential PET-OMat-S v1.0.0 (67 atoms): 328 s on 8 vCPUs (AMD EPYC).", "r²SCAN+rVV10 points of a first look at a cluster (first steps chosen on PET-MAD-S v1.6.0, corrected to them), in the DFT code, 4 runs (67 atoms): 17 to 25 s each on one H100.", "r²SCAN+rVV10 points of a first look at a cluster (first steps chosen on PET-OMat-S v1.0.0, corrected to them), in the DFT code, 7 runs (67 atoms): 16 to 18 s each on one H100.", "r²SCAN+rVV10 points that relax a cluster (first steps chosen on PET-MAD-S v1.6.0, corrected to them), in the DFT code (67 atoms): 31 s on one H100.", "r²SCAN+rVV10 points that relax a cluster (first steps chosen on PET-OMat-S v1.0.0, corrected to them), in the DFT code (67 atoms): 29 s on one H100.", "r²SCAN+rVV10 points that relax a cluster, with the search for lower states (first steps chosen on PET-MAD-S v1.6.0, corrected to them), in the DFT code, 2 runs (67 atoms): 44 to 47 s each on one H100.", "RPBE points that relax a cluster, with the search for lower states (first steps chosen on PET-MAD-S v1.6.0, corrected to them), in the DFT code (67 atoms): 37 s on one H100.", "PBEsol points that relax a cluster, with the search for lower states (first steps chosen on PET-MAD-S v1.6.0, corrected to them), in the DFT code (67 atoms): 33 s on one H100.", "r²SCAN+rVV10 single points of a cluster lifted off its slab, with the search for lower states, in the DFT code (3 atoms): 15 s on one H100."]}